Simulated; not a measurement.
{"formula": "K2BeH4", "space_group": "Pnma", "property": "band gap", "method": {"name": "HSE06, without phonons or spin–orbit coupling, but for the values that name the coupling", "program": "dft", "known_error": "In our tests on crystals other than halides to which it gave 4 to 6 eV, HSE06 missed 14 measured band gaps by 0.4 eV on average, nearly always too narrow, and 28 edges of absorption by as much, either way."}, "notes": ["HSE06's band edges were sought on its k-mesh, at points where the ground state's bands lie at or near their edges, and where its own levels pointed to a narrower gap. So a place that symmetry doesn't fix is usually taken from those bands, and is only rough.", "Coordinates of k are in the reciprocal axes of the conventional cell."], "caution": "The crystal's structure or ground state is in some doubt; see the notes after the results.", "structure": {"cell": {"a": 7.524, "b": 5.524, "c": 9.677}, "sites": [["K", "4c", 0.0157, 0.25, 0.183], ["K", "4c", 0.3441, 0.25, 0.9032], ["Be", "4c", 0.2559, 0.25, 0.5833], ["H", "4c", 0.1949, 0.25, 0.4402], ["H", "4c", 0.4486, 0.25, 0.5932], ["H", "8d", 0.186, 0.0358, 0.6511]], "relaxed_in": "r²SCAN", "starting_structure": "a guess, made by putting other elements into another crystal's structure, and relaxing or resizing it with learned potentials"}, "values": {"band_gap_eV": 5.92, "gap_type": "indirect", "valence_top_at": "near k = (0, 0.2, 0)", "conduction_bottom_at": "near k = (0, 0.37, 0)", "least_direct_gap_eV": 5.97, "least_direct_gap_at": "near k = (0, 0.33, 0)", "band_gap_with_spin_orbit_eV": 5.93}, "ground_state": {"method": "r²SCAN", "program": "dft", "energy_above_hull_meV_per_atom": 0, "band_gap_eV": 5.28, "magnetic_order": "none"}, "notes_on_the_results": {"notes": ["At their nearest, the two edges' k-points lie 0.19 Å⁻¹ apart.", "The gap with spin–orbit coupling is HSE06's, plus the 0.01 eV that the coupling adds to the gap in r²SCAN on this structure.", "The remaining notes are on the crystal's structure and ground state.", "Learned potentials relaxed some other structures of this formula and put them higher, and DFT didn't calculate them, so one may still be lower."]}, "run_times": {"this_property": ["HSE06 single point with band energies (28 atoms, 18 k-points, bands at 8 k-points): 12 s on 16 vCPUs (AMD EPYC).", "r²SCAN+SOC single point with band energies (28 atoms, 24 k-points, with a search for the band edges over many further k-points): 12 s on 16 vCPUs (AMD EPYC).", "Together these used 6.4 vCPU-minutes.", "Of these, the runs added for a study of the band edges with spin–orbit coupling (methods run: r²SCAN+SOC) used 3.2 vCPU-minutes.", "A calculation may also rest on runs that weren't added for it."]}}